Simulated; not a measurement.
{"series": "Selective deposition: RuCp₂ [bis(cyclopentadienyl)ruthenium] on a layer of EtOH [ethanol] on each surface", "what_changes": "the surface", "about": "These values are gathered from the members' own records, and the series may have further members that aren't given here. A pair of members is compared in the methods that have both. The methods disagree on it if two put it in opposite orders, each by more than any stated margin, and it's otherwise too close to tell if one is within that margin. Signs are counted likewise. A percentage is null where the mean size is within the margin. Agreement between methods doesn't show that they're right.", "quantities": [{"quantity": "the whole precursor's adsorption energy on the full layer, in eV", "methods_and_checks": ["Plane-wave PAW DFT on slabs in the DFT code. Learned potentials proposed the structures, r²SCAN+rVV10 converged them, and any other method is a single point on those. Energies have no zero-point terms. Each member has the fastest of its searched reactions, by transition-state theory at 250 °C and 10 Pa, so the sort can change along the series. A product can fall back until its by-product leaves, or until a further step uses it up, which is assumed to take a second. An H atom that splits off an arriving molecule on a metal is assumed not to return. The layer is one packing in a small periodic cell, on an ideal slab, and a missing molecule repeats in every cell. A real layer has a range of gaps, and boundaries and dirt, and can spread aside to make room. A co-reactant can also change it, as by hydrolysing a silane's remaining ligands. So these numbers don't say whether a real film grows. No barrier in a layer has been checked against a measurement. Forty cases on layers were searched again, from another seed and with twice the effort. In r²SCAN+rVV10, 76 bound states moved by 0.06 eV on average (5% of the binding), and three were lower by 0.2 to 0.9 eV. 126 reactions' tops moved by 0.15 eV (13% of their mean distance from the gas's level): 12 were lower by 0.2 to 1.3 eV, and 14 higher by 0.2 to 1.0. So the fastest rate at 250 °C moved over a hundredfold on 17 of 75 faces. Both searches share their potentials and their rules for sites, and can miss the same path. These are calculated steps on ideal slabs, and no forecast of whether or where a film grows, even where the methods agree. A rule that we built on such steps called 22 of 50 published cases of selective deposition rightly (44%), where always saying “no selectivity” gets 25."], "members": [{"member": "bare Cu(111)", "r²SCAN+rVV10": -0.55, "rev-vdW-DF2": -0.46, "optB88-vdW": -0.71}, {"member": "bare Ru(0001)", "r²SCAN+rVV10": -0.54, "rev-vdW-DF2": -0.46, "optB88-vdW": -0.65}]}, {"quantity": "the energy of the fastest reaction's top on the full layer, from the reactants, in eV", "methods_and_checks": ["Plane-wave PAW DFT on slabs in the DFT code. Learned potentials proposed the structures, r²SCAN+rVV10 converged them, and any other method is a single point on those. Energies have no zero-point terms. Each member has the fastest of its searched reactions, by transition-state theory at 250 °C and 10 Pa, so the sort can change along the series. A product can fall back until its by-product leaves, or until a further step uses it up, which is assumed to take a second. An H atom that splits off an arriving molecule on a metal is assumed not to return. The layer is one packing in a small periodic cell, on an ideal slab, and a missing molecule repeats in every cell. A real layer has a range of gaps, and boundaries and dirt, and can spread aside to make room. A co-reactant can also change it, as by hydrolysing a silane's remaining ligands. So these numbers don't say whether a real film grows. No barrier in a layer has been checked against a measurement. Forty cases on layers were searched again, from another seed and with twice the effort. In r²SCAN+rVV10, 76 bound states moved by 0.06 eV on average (5% of the binding), and three were lower by 0.2 to 0.9 eV. 126 reactions' tops moved by 0.15 eV (13% of their mean distance from the gas's level): 12 were lower by 0.2 to 1.3 eV, and 14 higher by 0.2 to 1.0. So the fastest rate at 250 °C moved over a hundredfold on 17 of 75 faces. Both searches share their potentials and their rules for sites, and can miss the same path. These are calculated steps on ideal slabs, and no forecast of whether or where a film grows, even where the methods agree. A rule that we built on such steps called 22 of 50 published cases of selective deposition rightly (44%), where always saying “no selectivity” gets 25."], "members": [{"member": "bare Cu(111)", "note": "RuCp₂ → C₁₀H₉Ru* + H*, by C–H scission. Somewhere on its path inhibitors have moved across the face, with no barrier calculated for that.", "r²SCAN+rVV10": 1.11, "rev-vdW-DF2": 1.37, "optB88-vdW": 1.15}, {"member": "bare Ru(0001)", "note": "RuCp₂ → C₁₀H₉Ru* + H*, by C–H scission. Somewhere on its path inhibitors have moved across the face, with no barrier calculated for that.", "r²SCAN+rVV10": 0.51, "rev-vdW-DF2": 0.94, "optB88-vdW": 0.85}]}, {"quantity": "the whole precursor's adsorption energy on the layer with one molecule missing, in eV", "methods_and_checks": ["Plane-wave PAW DFT on slabs in the DFT code. Learned potentials proposed the structures, r²SCAN+rVV10 converged them, and any other method is a single point on those. Energies have no zero-point terms. Each member has the fastest of its searched reactions, by transition-state theory at 250 °C and 10 Pa, so the sort can change along the series. A product can fall back until its by-product leaves, or until a further step uses it up, which is assumed to take a second. An H atom that splits off an arriving molecule on a metal is assumed not to return. The layer is one packing in a small periodic cell, on an ideal slab, and a missing molecule repeats in every cell. A real layer has a range of gaps, and boundaries and dirt, and can spread aside to make room. A co-reactant can also change it, as by hydrolysing a silane's remaining ligands. So these numbers don't say whether a real film grows. No barrier in a layer has been checked against a measurement. Forty cases on layers were searched again, from another seed and with twice the effort. In r²SCAN+rVV10, 76 bound states moved by 0.06 eV on average (5% of the binding), and three were lower by 0.2 to 0.9 eV. 126 reactions' tops moved by 0.15 eV (13% of their mean distance from the gas's level): 12 were lower by 0.2 to 1.3 eV, and 14 higher by 0.2 to 1.0. So the fastest rate at 250 °C moved over a hundredfold on 17 of 75 faces. Both searches share their potentials and their rules for sites, and can miss the same path. These are calculated steps on ideal slabs, and no forecast of whether or where a film grows, even where the methods agree. A rule that we built on such steps called 22 of 50 published cases of selective deposition rightly (44%), where always saying “no selectivity” gets 25."], "members": [{"member": "bare Cu(111)", "r²SCAN+rVV10": -0.72, "rev-vdW-DF2": -0.48, "optB88-vdW": -0.76}, {"member": "bare Ru(0001)", "r²SCAN+rVV10": -0.66, "rev-vdW-DF2": -0.54, "optB88-vdW": -0.76}]}, {"quantity": "the energy of the fastest reaction's top on the layer with one molecule missing, from the reactants, in eV", "methods_and_checks": ["Plane-wave PAW DFT on slabs in the DFT code. Learned potentials proposed the structures, r²SCAN+rVV10 converged them, and any other method is a single point on those. Energies have no zero-point terms. Each member has the fastest of its searched reactions, by transition-state theory at 250 °C and 10 Pa, so the sort can change along the series. A product can fall back until its by-product leaves, or until a further step uses it up, which is assumed to take a second. An H atom that splits off an arriving molecule on a metal is assumed not to return. The layer is one packing in a small periodic cell, on an ideal slab, and a missing molecule repeats in every cell. A real layer has a range of gaps, and boundaries and dirt, and can spread aside to make room. A co-reactant can also change it, as by hydrolysing a silane's remaining ligands. So these numbers don't say whether a real film grows. No barrier in a layer has been checked against a measurement. Forty cases on layers were searched again, from another seed and with twice the effort. In r²SCAN+rVV10, 76 bound states moved by 0.06 eV on average (5% of the binding), and three were lower by 0.2 to 0.9 eV. 126 reactions' tops moved by 0.15 eV (13% of their mean distance from the gas's level): 12 were lower by 0.2 to 1.3 eV, and 14 higher by 0.2 to 1.0. So the fastest rate at 250 °C moved over a hundredfold on 17 of 75 faces. Both searches share their potentials and their rules for sites, and can miss the same path. These are calculated steps on ideal slabs, and no forecast of whether or where a film grows, even where the methods agree. A rule that we built on such steps called 22 of 50 published cases of selective deposition rightly (44%), where always saying “no selectivity” gets 25."], "members": [{"member": "bare Cu(111)", "note": "RuCp₂ → C₁₀H₉Ru* + H*, by C–H scission. Somewhere on its path inhibitors have moved across the face, with no barrier calculated for that.", "r²SCAN+rVV10": 0.93, "rev-vdW-DF2": 1.25, "optB88-vdW": 1.12}, {"member": "bare Ru(0001)", "note": "RuCp₂ → C₁₀H₉Ru* + H*, by C–H scission. Its top is a constrained structure, and no saddle. Somewhere on its path inhibitors have moved across the face, with no barrier calculated for that.", "r²SCAN+rVV10": -0.44, "rev-vdW-DF2": -0.17, "optB88-vdW": -0.37}]}]}